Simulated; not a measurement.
{"series": "Ordered monolayers: R–C≡CH → RCC* + ½ H₂; bare W(110); 4.04 molecules per nm²", "what_changes": "the tail", "about": "These values are gathered from the members' own records, and the series may have further members that aren't given here. A pair of members is compared in the methods that have both. The methods disagree on it if two put it in opposite orders, each by more than any stated margin, and it's otherwise too close to tell if one is within that margin. Signs are counted likewise. A percentage is null where the mean size is within the margin. Agreement between methods doesn't show that they're right.", "quantities": [{"quantity": "the energy of the equation, per molecule, in eV", "methods_and_checks": ["Plane-wave PAW DFT in VASP 6.6.1, at 0 K with no vibrations. rev-vdW-DF2 relaxed the structures, and r²SCAN+rVV10, optB88-vdW and BEEF-vdW are single points on those. These calculations missed our marks against measured monolayers, as their changes of work function are off by 69 to 87%, mostly too negative, and their energies are unchecked. A second, harder search of 55 random layers found a packing over 0.1 eV lower for 3 of them, by up to 0.3 eV (16%). It moved their changes of work function, which depend strongly on the packing, by about 0.14 eV (12%) on average, and by up to 1.6 eV."], "members": [{"member": "R = butyl", "rev-vdW-DF2": -3.95, "r²SCAN+rVV10": -4.29, "optB88-vdW": -3.86, "BEEF-vdW": -3.49}, {"member": "R = phenyl", "rev-vdW-DF2": -4.04, "r²SCAN+rVV10": -4.4, "optB88-vdW": -3.94, "BEEF-vdW": -3.53}, {"member": "R = dodecyl", "rev-vdW-DF2": -4.67, "r²SCAN+rVV10": -4.99, "optB88-vdW": -4.84, "BEEF-vdW": -4.14}, {"member": "R = octadecyl", "rev-vdW-DF2": -5.19, "r²SCAN+rVV10": -5.5, "optB88-vdW": -5.57, "BEEF-vdW": -4.62}], "agreement": {"margin": 0.1, "all methods": {"on_each_member's_sign": {"agree": 4, "disagree": 0}, "on_each_pair's_order": {"agree": 5, "disagree": 0, "too_close_to_tell": 1}}, "r²SCAN+rVV10 against rev-vdW-DF2": {"on_each_member's_sign": {"agree": 4, "disagree": 0}, "on_each_pair's_order": {"agree": 5, "disagree": 0, "too_close_to_tell": 1}, "mean_difference": -0.333, "mean_absolute_difference_as_percent_of_the_mean_size": 7.5, "mean_absolute_difference_in_changes_between_members_as_percent_of_their_mean_size": 3.9}, "optB88-vdW against rev-vdW-DF2": {"on_each_member's_sign": {"agree": 4, "disagree": 0}, "on_each_pair's_order": {"agree": 5, "disagree": 0, "too_close_to_tell": 1}, "mean_difference": -0.09, "mean_absolute_difference_as_percent_of_the_mean_size": 4.1, "mean_absolute_difference_in_changes_between_members_as_percent_of_their_mean_size": 39.1}, "BEEF-vdW against rev-vdW-DF2": {"on_each_member's_sign": {"agree": 4, "disagree": 0}, "on_each_pair's_order": {"agree": 5, "disagree": 0, "too_close_to_tell": 1}, "mean_difference": 0.518, "mean_absolute_difference_as_percent_of_the_mean_size": 11.6, "mean_absolute_difference_in_changes_between_members_as_percent_of_their_mean_size": 8.0}}}, {"quantity": "the change of work function, in eV", "methods_and_checks": ["Plane-wave PAW DFT in VASP 6.6.1, at 0 K with no vibrations. rev-vdW-DF2 relaxed the structures, and r²SCAN+rVV10, optB88-vdW and BEEF-vdW are single points on those. These calculations missed our marks against measured monolayers, as their changes of work function are off by 69 to 87%, mostly too negative, and their energies are unchecked. A second, harder search of 55 random layers found a packing over 0.1 eV lower for 3 of them, by up to 0.3 eV (16%). It moved their changes of work function, which depend strongly on the packing, by about 0.14 eV (12%) on average, and by up to 1.6 eV."], "members": [{"member": "R = butyl", "rev-vdW-DF2": -1.05, "r²SCAN+rVV10": -1.17, "optB88-vdW": -1.0, "BEEF-vdW": -0.96}, {"member": "R = phenyl", "rev-vdW-DF2": -1.05, "r²SCAN+rVV10": -1.16, "optB88-vdW": -1.0, "BEEF-vdW": -0.95}, {"member": "R = dodecyl", "rev-vdW-DF2": -1.12, "r²SCAN+rVV10": -1.24, "optB88-vdW": -1.06, "BEEF-vdW": -1.03}, {"member": "R = octadecyl", "rev-vdW-DF2": -1.13, "r²SCAN+rVV10": -1.25, "optB88-vdW": -1.07, "BEEF-vdW": -1.04}], "agreement": {"margin": 0.3, "all methods": {"on_each_member's_sign": {"agree": 4, "disagree": 0}, "on_each_pair's_order": {"agree": 0, "disagree": 0, "too_close_to_tell": 6}}, "r²SCAN+rVV10 against rev-vdW-DF2": {"on_each_member's_sign": {"agree": 4, "disagree": 0}, "on_each_pair's_order": {"agree": 0, "disagree": 0, "too_close_to_tell": 6}, "mean_difference": -0.117, "mean_absolute_difference_as_percent_of_the_mean_size": 10.8, "mean_absolute_difference_in_changes_between_members_as_percent_of_their_mean_size": null}, "optB88-vdW against rev-vdW-DF2": {"on_each_member's_sign": {"agree": 4, "disagree": 0}, "on_each_pair's_order": {"agree": 0, "disagree": 0, "too_close_to_tell": 6}, "mean_difference": 0.055, "mean_absolute_difference_as_percent_of_the_mean_size": 5.1, "mean_absolute_difference_in_changes_between_members_as_percent_of_their_mean_size": null}, "BEEF-vdW against rev-vdW-DF2": {"on_each_member's_sign": {"agree": 4, "disagree": 0}, "on_each_pair's_order": {"agree": 0, "disagree": 0, "too_close_to_tell": 6}, "mean_difference": 0.0925, "mean_absolute_difference_as_percent_of_the_mean_size": 8.5, "mean_absolute_difference_in_changes_between_members_as_percent_of_their_mean_size": null}}}]}